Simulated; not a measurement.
{"formula": "SnCO3", "space_group": "Pnma", "property": "dielectric response", "method": {"name": "r²SCAN perturbation theory for the field, and r²SCAN+rVV10 finite displacements for the vibrations, at 0 K", "program": "dft", "known_error": "In our tests against measurements, in r²SCAN, electronic permittivities of main-group and closed-shell compounds were typically 4% too high (65 crystals)."}, "notes": ["The indices and the reflectance, at normal incidence, hold well below the gap and above the vibrations, and the polarisability is by Clausius and Mossotti's relation. A single permittivity is a mean over directions, and the single index and the reflectance follow from the mean electronic permittivity. The principal indices are listed lowest first, and the birefringence is their spread.", "Tensors have x along a and y in the plane of a and b, and a Born tensor is that of the atom at its site's listed position, with a row for each direction of the field. An element's sites are numbered in the structure's order.", "The listed frequencies are harmonic, at Γ and transverse, with each degenerate set given once, and a negative one is imaginary. Stability away from Γ wasn't calculated.", "The values leave out spin–orbit coupling.", "The remaining notes are on the crystal's structure and ground state.", "The gap in r²SCAN+rVV10 is typically 20 to 30% too narrow, by our tests."], "caution": "Some of these results are doubtful; see the notes after them.", "values": {"static_permittivity": null, "electronic_permittivity": 3.74, "ionic_permittivity": null, "refractive_index": 1.93, "principal_refractive_indices": [1.777, 1.907, 2.106], "birefringence": 0.328, "reflectance_below_the_gap": 0.101, "electronic_polarisability_Å3_per_formula_unit": 7.79, "static_permittivity_tensor": null, "electronic_permittivity_tensor": [[3.16, 0, 0], [0, 4.43, 0], [0, 0, 3.64]], "born_charges_e": [{"site": "Sn", "mean": 3.1, "tensor": [[2.85, 0, -0.06], [0, 3.68, 0], [0.31, 0, 2.77]]}, {"site": "C", "mean": 2.15, "tensor": [[0.07, 0, -0.83], [0, 3.82, 0], [-0.24, 0, 2.57]]}, {"site": "O1", "mean": -1.82, "tensor": [[-1.49, 0, 0.71], [0, -1.77, 0], [0.82, 0, -2.19]]}, {"site": "O2", "mean": -1.72, "tensor": [[-0.72, 0.26, 0.09], [0.43, -2.87, 0.15], [0.32, 0.12, -1.57]]}], "infrared_active_frequencies_cm-1": [51, 58, 68, 102, 142, 180, 233, 237, 275, 280, 291, 678, 700, 716, 836, 852, 1066, 1069, 1363, 1400, 1499], "permittivity_that_each_adds": null, "other_optical_frequencies_cm-1": [-18, 43, 48, 58, 87, 90, 99, 106, 119, 144, 202, 204, 212, 212, 217, 221, 233, 259, 309, 315, 318, 328, 677, 683, 686, 700, 711, 836, 853, 1065, 1066, 1372, 1398, 1448, 1450, 1484], "highest_polar_longitudinal_frequency_cm-1": 1608}, "structure": {"cell": {"a": 5.903, "b": 5.136, "c": 9.011}, "sites": [["Sn", "4c", 0.2492, 0.25, 0.0744], ["C", "4c", 0.3915, 0.25, 0.6705], ["O", "4c", 0.3975, 0.25, 0.5255], ["O", "8d", 0.116, 0.5322, 0.2392]], "relaxed_in": "r²SCAN+rVV10", "starting_structure": "a guess, made by putting other elements into another crystal's structure, and relaxing or resizing it with learned potentials"}, "ground_state": {"method": "r²SCAN+rVV10", "program": "dft", "energy_above_hull_meV_per_atom": 174, "magnetic_order": "none"}, "notes_on_the_results": {"notes": ["The static permittivity is too unsure to count as a result. It rests on a polar vibration so soft, at 51 cm⁻¹, that a small error in the forces would change it by more than a fifth. As calculated, the static permittivity would be 8.24 along a, 46.4 along b and 8.47 along c, with a mean of 21.0.", "The lowest optical vibration's kinetic energy is 68% Sn and 26% O, and the highest one's 75% C and 24% O.", "By site, the lowest vibration's kinetic energy is 68% Sn and 19% O2.", "The lowest vibration at Γ, at 18i cm⁻¹, is too near zero to tell whether the crystal would distort.", "The structure's symmetry forbids piezoelectricity.", "The remaining notes are on the crystal's structure and ground state.", "Learned potentials relaxed some other structures of this formula and put them higher, and DFT didn't calculate them, so one may still be lower."]}, "run_times": {"this_property": ["r²SCAN+rVV10 finite-difference Γ-point phonons with their ground state (20 atoms, 36 k-points): 97 s on 16 vCPUs (Intel Xeon).", "r²SCAN DFPT permittivity and Born charges with their ground state (20 atoms, 36 k-points, further k-points of its own for the field's response): 17 s on 16 vCPUs (Intel Xeon).", "Together these used 30 vCPU-minutes."]}}